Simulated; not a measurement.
{"formula": "YIn4", "space_group": "Imma", "property": "Bader charges", "method": {"name": "r²SCAN, with Bader's analysis of the density", "program": "our DFT code", "known_error": "In our tests on over 100 crystals, our DFT code's and VASP's mean charges of an element differed by 0.01 e in the median, and by about 0.3 e at most, in perchlorates, where our DFT code's match a calculation with all the electrons."}, "notes": ["Sites are numbered by element in the order of the structure's list, and are given only where an element's atoms differ by 0.05 e or more.", "A Bader charge is not an oxidation state: in a salt it's usually smaller, and in an alloy it also counts how the atoms share the space.", "Our own script averages the atoms' charges, and gives any maximum of the density on a bond between two like atoms of a non-metal or metalloid to those atoms.", "Electrons between the atoms, as in an electride, count as an atom's unless the density has a maximum there."], "values": {"mean_charges_e": {"Y": 1.5, "In": -0.37}, "charges_of_unlike_sites_e": {"In1": -0.46, "In2": -0.3, "In3": -0.37}, "mean_basin_volumes_Å3": {"Y": 18.1, "In": 26.8}}, "structure": {"cell": {"a": 4.798, "b": 6.642, "c": 15.705}, "sites": [["Y", "4e", 0, 0.25, 0.3992], ["In", "4a", 0, 0, 0], ["In", "4e", 0, 0.25, 0.6071], ["In", "8h", 0, 0.0087, 0.8032]], "relaxed_in": "r²SCAN", "starting_structure": "a guess, made by putting other elements into a structure that a learned potential had relaxed, and scaling its cell"}, "ground_state": {"method": "r²SCAN", "program": "our DFT code", "energy_above_hull_meV_per_atom": 59, "magnetic_order": "none"}, "run_times": {"this_property": ["Our DFT code, r²SCAN single point with Bader charges (10 atoms, 432 k-points): 11 s on 16 vCPUs (AMD EPYC)."]}}